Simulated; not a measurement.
{"series": "Reactions with Zn(C2H5)2 in the gas: exchange of ligands, by its Zn–C2H5, at a precursor's hfac", "what_changes": "the precursor, which may be a fragment of one or the product of its earlier exchanges, and may never have been made", "about": "These values are gathered from the members' own records, and the series may have further members that aren't given here. A pair of members is compared in the methods that have both. The methods disagree on it if two put it in opposite orders, each by more than any stated margin, and it's otherwise too close to tell if one is within that margin. Signs are counted likewise. A percentage is null where the mean size is within the margin. Agreement between methods doesn't show that they're right.", "quantities": [{"quantity": "the reaction's enthalpy at 298 K, in kJ/mol", "methods_and_checks": ["Single points in def2-TZVPD in PySCF, on ωB97X-D3(BJ) structures (or in a few cases ωB97X-V's) that the learned potential OrbMol-v2 proposed, with harmonic thermal terms. Each is one reaction of free molecules in the gas, which was listed by rule, and the pair may react faster in another way. Against measurements on small molecules, ωB97M-V missed three of our five marks. Its reaction enthalpies are off by 7 kJ/mol on average (8%) in 27 cases with no transition metal, which passed, and by 20 (24%) in 14 with one, which missed. Its 16 rates of abstraction are off threefold on average, which passed. Its 12 other rates are off twentyfold, and their changes between like cases by 106%, which missed. The worst are its only two of transition metals: Ti(NMe2)4 with NH3 is ten million times too slow, for no known reason, and Fe(CO)4 with H2, which changes spin, 20,000 times too fast. Its 20 activation energies are off by 7 kJ/mol (42%), which missed. In that order CCSD(T), which lacks that Ti case, is off by 6%, 16%, elevenfold, eightfold and 21%. Four more cases have no calculated rate. Nearly all the rates are of silanes and germanes, and none is of Mo, W, Ru, Rh or Ir, nor of an exchange between centres, a silylation, an addition to an oxo or a transfer of O."], "members": [{"member": "Ir(hfac)(CO)2 + Zn(C2H5)2 → Ir(C2H5)(CO)2 + Zn(C2H5)(hfac) (hfac is hexafluoroacetylacetonate, C5HO2F6)", "note": "Its own record has doubts.", "ωB97M-V": 10.6, "PW6B95-D3(BJ)": 8.1, "PBE0-D3(BJ)": 9.0, "r²SCAN-D4": 12.8}, {"member": "Rh(hfac)(CO)2 + Zn(C2H5)2 → Rh(C2H5)(CO)2 + Zn(C2H5)(hfac) (hfac is hexafluoroacetylacetonate, C5HO2F6)", "ωB97M-V": -3.2, "PW6B95-D3(BJ)": -8.3, "PBE0-D3(BJ)": -7.8, "r²SCAN-D4": -6.4}], "agreement": {"margin": 4.0, "all methods": {"on_each_member's_sign": {"agree": 1, "disagree": 0, "too_close_to_tell": 1}, "on_each_pair's_order": {"agree": 1, "disagree": 0}}, "PW6B95-D3(BJ) against ωB97M-V": {"on_each_member's_sign": {"agree": 1, "disagree": 0, "too_close_to_tell": 1}, "on_each_pair's_order": {"agree": 1, "disagree": 0}, "mean_difference": -3.8, "mean_absolute_difference_as_percent_of_the_mean_size": 55.1, "mean_absolute_difference_in_changes_between_members_as_percent_of_their_mean_size": 18.8}, "PBE0-D3(BJ) against ωB97M-V": {"on_each_member's_sign": {"agree": 1, "disagree": 0, "too_close_to_tell": 1}, "on_each_pair's_order": {"agree": 1, "disagree": 0}, "mean_difference": -3.1, "mean_absolute_difference_as_percent_of_the_mean_size": 44.9, "mean_absolute_difference_in_changes_between_members_as_percent_of_their_mean_size": 21.7}, "r²SCAN-D4 against ωB97M-V": {"on_each_member's_sign": {"agree": 1, "disagree": 0, "too_close_to_tell": 1}, "on_each_pair's_order": {"agree": 1, "disagree": 0}, "mean_difference": -0.5, "mean_absolute_difference_as_percent_of_the_mean_size": 39.1, "mean_absolute_difference_in_changes_between_members_as_percent_of_their_mean_size": 39.1}}}]}